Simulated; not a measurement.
{"formula": "Ni6GeSe2", "space_group": "I4mm", "property": "magnetic ground state among collinear orders", "method": {"name": "r²SCAN", "program": "dft", "known_error": "On metals of V to Ni other than oxides and halides in our tests, it told rightly whether a magnet has a net moment or is an antiferromagnet in 82 of 96, made strong magnets' net moments 14% too large on average, and gave moments to 13 of 22 that have no magnetic order. Its competing phases and elements may have used any of our builds. Put on one zero, their energies agreed within 0.13 meV per atom in nine of ten, but about one magnetic run in fifty ended in another state."}, "notes": ["The moments are spins alone, and a site's is that within a sphere whose radius is about 0.4 of its atom's shortest bond.", "A label such as Ni1 counts that element's sites, in the structure's order.", "The polarisation is averaged over about 0.1 eV.", "Moments that are too large can reverse the polarisation's sign, as they do in iron.", "In our tests r²SCAN made most magnetic metals' net moments too large, a few by over half. A weak moment can be several times too large, and even a large one may not be real."], "caution": "Some of these results are doubtful; see the notes after them.", "structure": {"cell": {"a": 3.584, "c": 18.338}, "sites": [["Ni", "2a", 0, 0, 0], ["Ni", "2a", 0, 0, 0.2989], ["Ni", "4b", 0, 0.5, 0.0944], ["Ni", "4b", 0, 0.5, 0.405], ["Ge", "2a", 0, 0, 0.4984], ["Se", "2a", 0, 0, 0.1742], ["Se", "2a", 0, 0, 0.8169]], "relaxed_in": "r²SCAN", "starting_structure": "a guess, made by putting other elements into a known structure and scaling its cell"}, "values": {"magnetic_order": "ferrimagnetic", "kind_of_order_is_decided_in_this_method": false, "net_moment_μB_per_formula_unit": 0.11, "magnetisation_T": 0.011, "site_moments_μB": {"Ni1": -0.04, "Ni2": [0.32, -0.25], "Ni3": 0.16, "Ni4": -0.11}, "spin_polarisation_at_fermi_level_percent": 19, "list_of_orders": [{"order": "the ground state's order (spins opposed in half of the Ni2–Ni2 pairs at 3.58 Å, half of the Ni2–Ni3 pairs at 4.16 Å and all of the Ni2–Ni2 pairs at 5.07 Å)", "energy_meV_per_magnetic_atom": -1.5}, {"order": "spins opposed in half of the Ni2–Ni3 pairs at 4.16 Å and all of the Ni2–Ni2 pairs at 5.07 Å (0.2 μB on only 5/6 of the Ni)", "energy_meV_per_magnetic_atom": -0.7}, {"order": "parallel spins on Ni3 with Ni4 opposed (0.2 μB on only 2/3 of the Ni)", "energy_meV_per_magnetic_atom": 0}]}, "ground_state": {"method": "r²SCAN", "program": "dft", "energy_above_hull_meV_per_atom": 53}, "notes_on_the_results": {"notes": ["By their coarse meshes of k-points, the list's energies can be several meV off.", "The magnetic order is undecided, since the lowest states are too close to rank with confidence. The values are for one of them. Spins are parallel out to 2.53 Å, and opposed in half of the Ni2–Ni2 pairs at 3.58 Å and in none of the Ni3–Ni3 pairs at 3.58 Å. That leaves out the Ni atoms with smaller moments. The pairs that Se bridges at over 140° are Ni–Se–Ni at 5.07 Å (165°), all opposed. DFT often gives a metal weak moments that the real one lacks, so this one's may not be real.", "This is the lowest state found from ten collinear starts. The list's distances and energies, per magnetic atom, are from rougher runs with fewer k-points, on the structure relaxed from parallel spins. With the full k-points, and relaxed only where that promised a gain, this state lies 1.5 meV per magnetic atom below the state whose large Ni spins are parallel. Relaxing this order promised next to no gain, so its structure is the one to which the parallel start relaxed. The list leaves out further states, from +0.6 up. The atoms that count as magnetic here are 1/3 of the Ni."]}}